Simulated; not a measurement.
{"material": "amorphous Si₇₁Y₁₃Al₉Ti₇ oxynitride with 5% N", "family": "silicate, aluminate and oxynitride glasses", "design": {"Al": 9, "Mg": 0, "Sr": 0, "La": 0, "Y": 13, "Sc": 0, "Ta": 0, "Ti": 7, "nitrogen": 5}, "nominal_atomic_percent": {"Si": 24.97, "Y": 4.57, "Al": 3.17, "Ti": 2.46, "O": 61.59, "N": 3.24}, "method": "One small cell of this glass, which a learned potential quenched from the melt. r²SCAN in the DFT code relaxed the atoms without spin, in a cell whose volume the potential had set, and HSE06 was run on the result. A gap lies between a cell's highest filled and lowest empty levels at Γ, so tail and defect states count. The formation energy is from the elements' crystals and O₂ and N₂ molecules, with no correction. The quench is many orders of magnitude faster than any real melt's, and the glass has no hydrogen or pores, so a deposited film may be denser or lighter. This composition may crystallise, unmix or lose nitrogen when it is really melted.", "check_against_measurements": "None of these values has been checked against measurements.", "atoms_in_the_cell": {"Al": 2, "N": 2, "O": 50, "Si": 20, "Ti": 2, "Y": 4}, "shows_crystalline_order": false, "formation_energy_ev_per_atom": -2.963, "r2scan_gap_ev": 3.214, "hse06_gap_ev": 4.445, "relaxation": {"converged": true, "steps": 8, "energy_change_ev": -0.138, "largest_force_left_ev_per_angstrom": 0.044}, "structure_from_the_learned_potential": {"cubic_cell_side_angstrom": 10.498, "positions_angstrom": {"Al": [[2.042, 5.663, 1.625], [1.53, 10.478, 5.215]], "N": [[8.45, 2.598, 6.841], [1.861, 7.114, 7.162]], "O": [[0.713, 9.516, 6.513], [3.476, 3.005, 4.558], [5.448, 3.823, 2.885], [4.29, 8.31, 2.805], [0.669, 2.656, 7.883], [3.592, 5.946, 0.888], [2.983, 2.275, 10.265], [7.967, 4.93, 2.38], [5.06, 7.222, 9.519], [0.643, 1.353, 4.208], [5.001, 0.514, 0.343], [9.314, 10.132, 3.395], [1.708, 5.149, 5.625], [5.999, 5.053, 0.241], [0.254, 4.891, 2.327], [2.374, 10.447, 0.791], [2.686, 4.176, 2.532], [7.335, 10.408, 6.288], [8.693, 2.192, 4.121], [9.785, 1.747, 1.802], [3.608, 3.188, 7.26], [9.43, 7.034, 3.086], [1.884, 7.07, 2.632], [3.796, 1.8, 2.227], [5.756, 8.67, 4.919], [4.22, 5.599, 6.553], [10.373, 0.276, 10.253], [3.298, 7.164, 4.803], [2.085, 9.379, 3.996], [7.024, 8.482, 2.727], [7.176, 4.202, 4.798], [7.638, 6.86, 8.891], [5.987, 6.288, 3.612], [9.596, 4.669, 8.186], [1.227, 5.752, 10.365], [9.149, 2.575, 9.661], [9.757, 4.374, 5.236], [6.701, 9.229, 9.822], [6.176, 8.353, 7.403], [6.18, 4.129, 7.852], [3.934, 4.912, 9.045], [9.341, 6.283, 0.511], [7.738, 0.803, 0.456], [8.224, 8.078, 5.469], [5.368, 1.82, 5.973], [1.776, 9.432, 8.932], [2.757, 0.957, 5.985], [10.413, 7.546, 8.626], [6.405, 1.133, 8.719], [0.595, 8.351, 0.473]], "Si": [[1.175, 8.52, 7.722], [4.649, 4.464, 7.611], [8.491, 3.35, 5.267], [5.685, 7.893, 3.483], [6.644, 4.827, 3.38], [2.816, 6.308, 6.061], [0.148, 6.986, 10.192], [3.786, 2.153, 5.952], [2.803, 8.036, 3.506], [6.876, 8.864, 6.065], [6.431, 7.894, 8.94], [9.729, 1.197, 3.361], [1.177, 9.779, 10.409], [9.382, 5.736, 2.101], [6.423, 0.281, 10.117], [9.265, 1.331, 0.296], [4.682, 5.82, 10.278], [3.536, 1.131, 0.745], [3.947, 3.227, 2.97], [9.623, 3.005, 8.062]], "Ti": [[6.835, 1.498, 7.008], [8.564, 8.496, 3.661]], "Y": [[10.335, 6.058, 6.654], [1.12, 3.712, 4.117], [2.029, 3.714, 9.165], [7.645, 4.868, 9.456]]}}, "structure_relaxed_by_dft": {"cubic_cell_side_angstrom": 10.498, "positions_angstrom": {"Al": [[2.069, 5.672, 1.625], [1.518, 10.452, 5.224]], "N": [[8.447, 2.615, 6.848], [1.898, 7.073, 7.216]], "O": [[0.739, 9.439, 6.515], [3.452, 2.989, 4.54], [5.442, 3.865, 2.902], [4.261, 8.29, 2.772], [0.691, 2.553, 7.863], [3.628, 5.956, 0.907], [2.959, 2.284, 10.288], [7.953, 4.992, 2.412], [5.041, 7.22, 9.501], [0.623, 1.347, 4.215], [5.025, 0.536, 0.296], [9.267, 10.16, 3.403], [1.722, 5.181, 5.603], [6.001, 5.036, 0.164], [0.222, 4.889, 2.348], [2.428, 10.439, 0.798], [2.68, 4.161, 2.518], [7.279, 10.438, 6.296], [8.693, 2.233, 4.112], [9.785, 1.745, 1.805], [3.57, 3.196, 7.228], [9.452, 7.054, 3.138], [1.869, 7.047, 2.658], [3.851, 1.808, 2.211], [5.661, 8.733, 4.92], [4.244, 5.607, 6.534], [10.426, 0.272, 10.276], [3.297, 7.209, 4.82], [2.059, 9.387, 3.97], [6.987, 8.479, 2.745], [7.187, 4.222, 4.82], [7.595, 6.8, 8.837], [5.963, 6.316, 3.675], [9.688, 4.621, 8.211], [1.236, 5.74, 10.395], [9.171, 2.528, 9.642], [9.772, 4.382, 5.258], [6.716, 9.198, 9.796], [6.142, 8.349, 7.388], [6.138, 4.073, 7.824], [3.914, 4.912, 9.025], [9.359, 6.344, 0.55], [7.772, 0.749, 0.458], [8.138, 8.144, 5.418], [5.346, 1.829, 5.975], [1.81, 9.443, 8.929], [2.744, 0.94, 5.993], [10.441, 7.551, 8.652], [6.487, 1.145, 8.73], [0.661, 8.357, 0.49]], "Si": [[1.205, 8.492, 7.758], [4.618, 4.457, 7.598], [8.505, 3.37, 5.278], [5.636, 7.914, 3.512], [6.631, 4.868, 3.415], [2.845, 6.322, 6.064], [0.175, 6.993, 10.222], [3.764, 2.14, 5.942], [2.788, 8.038, 3.505], [6.799, 8.907, 6.05], [6.408, 7.865, 8.912], [9.713, 1.204, 3.368], [1.234, 9.781, 10.411], [9.376, 5.776, 2.126], [6.458, 0.254, 10.102], [9.29, 1.302, 0.296], [4.674, 5.822, 10.257], [3.567, 1.138, 0.738], [3.954, 3.235, 2.965], [9.667, 2.962, 8.044]], "Ti": [[6.815, 1.525, 7.02], [8.536, 8.511, 3.64]], "Y": [[10.375, 6.046, 6.683], [1.12, 3.74, 4.112], [2.014, 3.702, 9.143], [7.595, 4.789, 9.365]]}}, "run_times": ["a learned potential's quench at 7 K/ps in LAMMPS, 4 melts to a run, 4 runs (401 atoms): 5,648 to 5,798 s each on 4 vCPUs (AMD EPYC).", "a learned potential's quench of 6 small cells in LAMMPS (82 atoms): 468 s on 4 vCPUs (AMD EPYC).", "r²SCAN relaxation, 6 runs (80 to 82 atoms): 29 to 107 s each on 16 vCPUs (AMD EPYC).", "r²SCAN single point, 6 runs (80 to 82 atoms): 7 to 15 s each on 16 vCPUs (AMD EPYC).", "HSE06 single point, 6 runs (80 to 82 atoms): 13 to 25 s each on 16 vCPUs (AMD EPYC)."]}